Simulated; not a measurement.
{"formula": "Y4Pd15In", "space_group": "P4/mmm", "property": "orbital make-up of the electronic states", "method": {"name": "r²SCAN, with Löwdin's projections of the states", "program": "our DFT code", "known_error": "In our tests on 61 crystals, our DFT code and VASP agreed within 0.05 eV on a centre and 1 point on a share nine times in ten, but another choice of orbitals often changes a share by 10 to 60% of itself, and typically moves a centre by 0.1 eV, or by 0.3 for an early metal's d and 0.7 for a metal's p."}, "notes": ["Our DFT code projects the states on free atoms' orbitals, made orthogonal by Löwdin's method, and our own script averages over energy, so counts and shares are approximate.", "A shell's centre is the mean energy of the middle 80% of its filled states, over all its element's atoms, and its marks are the means around their 10% and 90% points. Its count includes its share of the bonds, so a formally empty shell has one too.", "Energies are from the Fermi level, and states are counted down to −12 eV, or −17 for Y 4d, In 5s and In 5p. A shell may have gaps between its marks, so its centre is a mean and needn't be a level. Weight in a distant band can pull a mark far out, and the centre too.", "Densities of states are of both spins, and are converged to about 5%, except beside narrow peaks and in dips. Those at the Fermi level are averaged over about 0.1 eV, so beside a steep edge they take in its tail.", "The rest of the states lies in shells that aren't named, such as most elements' outer s, or in no orbital, as between the atoms. Most metals' empty p shells aren't projected on, so their neighbours' counts and shares take in part of that weight.", "The d shell of Y is wide enough to take in part of the neighbours' states, so its weight in the filled states and at the Fermi level can be too high.", "These states are calculated without spin–orbit coupling, which would split In 5p."], "values": {"filled_shells": {"Y 4d": {"electrons_per_atom": 2.0, "centre_eV": -2.74, "lower_mark_eV": -4.3, "upper_mark_eV": -0.6}, "Pd 4d": {"electrons_per_atom": 9.4, "centre_eV": -2.51, "lower_mark_eV": -4.0, "upper_mark_eV": -0.9}, "In 5s": {"electrons_per_atom": 1.2, "centre_eV": -5.53, "lower_mark_eV": -7.6, "upper_mark_eV": -0.5}, "In 5p": {"electrons_per_atom": 1.8, "centre_eV": -3.66, "lower_mark_eV": -5.2, "upper_mark_eV": -1.3}}, "states_at_the_fermi_level_per_eV_per_atom": 0.46, "mean_states_per_eV_per_atom_in_ranges_from_the_fermi_level": {"−1.5 to 0 eV": 1.15, "−0.3 to 0 eV": 0.74, "0 to 0.3 eV": 0.27, "0 to 1.5 eV": 0.16}, "shares_at_the_fermi_level_percent": {"Pd 4d": 58, "Y 4d": 15, "In 5p": 2, "In 5s": 2, "the rest": 23}, "states_at_the_fermi_level_per_eV_per_atom_of_its_element": {"Y 4d": 0.35, "Pd 4d": 0.36, "In 5s": 0.15, "In 5p": 0.16}}, "structure": {"cell": {"a": 4.085, "c": 20.303}, "sites": [["Y", "2g", 0, 0, 0.1962], ["Y", "2g", 0, 0, 0.3991], ["Pd", "1c", 0.5, 0.5, 0], ["Pd", "2e", 0, 0.5, 0.5], ["Pd", "2h", 0.5, 0.5, 0.197], ["Pd", "2h", 0.5, 0.5, 0.3986], ["Pd", "4i", 0, 0.5, 0.0953], ["Pd", "4i", 0, 0.5, 0.298], ["In", "1a", 0, 0, 0]], "relaxed_in": "r²SCAN", "starting_structure": "a guess, made by putting other elements into another crystal's structure, and relaxing or resizing it with learned potentials"}, "ground_state": {"method": "r²SCAN", "program": "our DFT code", "energy_above_hull_meV_per_atom": 7, "magnetic_order": "none"}, "notes_on_the_results": {"notes": ["Within 1.5 eV of the Fermi level the density of states, per eV and atom and averaged over about 0.1 eV, is highest (2.13) at the lower end of that range. Within 1.5 eV of the Fermi level it is lowest (0.077) at +1.25 eV."]}, "run_times": {"this_property": ["Our DFT code, r²SCAN single point with density of states (20 atoms, 243 k-points, 1,024-point k-mesh for the density of states): 83 s on 16 vCPUs (Intel Xeon)."]}}